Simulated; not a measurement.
{"material": "amorphous Si₄₉Sr₂₆Sc₂₅ oxynitride with 22% N", "family": "silicate, aluminate and oxynitride glasses", "design": {"Al": 0, "Mg": 0, "Sr": 26, "La": 0, "Y": 0, "Sc": 25, "Ta": 0, "Ti": 0, "nitrogen": 22}, "nominal_atomic_percent": {"Si": 19.96, "Sr": 10.59, "Sc": 10.18, "O": 46.23, "N": 13.04}, "method": "One small cell of this glass, which a learned potential quenched from the melt. r²SCAN in the DFT code relaxed the atoms without spin, in a cell whose volume the potential had set, and HSE06 was run on the result. A gap lies between a cell's highest filled and lowest empty levels at Γ, so tail and defect states count. The formation energy is from the elements' crystals and O₂ and N₂ molecules, with no correction. The quench is many orders of magnitude faster than any real melt's, and the glass has no hydrogen or pores, so a deposited film may be denser or lighter. This composition may crystallise, unmix or lose nitrogen when it is really melted.", "check_against_measurements": "None of these values has been checked against measurements.", "atoms_in_the_cell": {"N": 10, "O": 37, "Sc": 8, "Si": 16, "Sr": 8}, "shows_crystalline_order": false, "formation_energy_ev_per_atom": -2.816, "r2scan_gap_ev": 3.612, "hse06_gap_ev": 4.601, "relaxation": {"converged": true, "steps": 12, "energy_change_ev": -0.167, "largest_force_left_ev_per_angstrom": 0.023}, "structure_from_the_learned_potential": {"cubic_cell_side_angstrom": 10.284, "positions_angstrom": {"N": [[6.613, 9.764, 4.651], [1.96, 4.207, 0.321], [7.66, 3.447, 8.254], [2.078, 5.037, 2.951], [8.78, 7.454, 9.942], [6.429, 5.7, 0.27], [1.23, 6.937, 0.967], [4.612, 3.65, 1.095], [6.509, 8.491, 0.027], [7.324, 4.037, 5.495]], "O": [[4.749, 9.184, 6.55], [0.101, 0.641, 4.905], [9.327, 1.832, 2.179], [3.827, 6.235, 1.087], [9.76, 3.721, 4.136], [1.933, 8.985, 4.317], [7.979, 9.872, 2.075], [5.371, 4.773, 7.101], [5.387, 9.669, 2.145], [9.631, 2.983, 6.43], [2.586, 1.6, 6.405], [5.554, 2.241, 6.82], [3.496, 2.741, 8.828], [9.65, 8.383, 4.539], [1.882, 9.273, 7.072], [1.912, 2.317, 3.414], [0.659, 8.298, 8.967], [9.017, 0.936, 7.983], [9.733, 0.113, 0.108], [7.765, 7.126, 2.206], [6.783, 0.756, 0.027], [2.068, 4.267, 5.693], [4.191, 3.689, 4.478], [0.329, 9.818, 2.494], [3.687, 6.17, 4.906], [9.49, 5.705, 5.995], [6.011, 1.722, 3.089], [5.69, 5.382, 2.907], [0.148, 5.652, 9.038], [7.214, 8.882, 7.391], [2.689, 6.891, 7.94], [3.164, 9.181, 9.397], [0.076, 2.998, 8.89], [6.583, 7.29, 5.41], [3.978, 0.473, 3.919], [2.981, 1.613, 0.873], [9.658, 4.171, 0.855]], "Sc": [[3.919, 2.407, 2.826], [8.289, 9.5, 9.117], [3.732, 3.263, 6.822], [0.534, 3.447, 2.422], [5.65, 5.431, 4.862], [1.116, 2.394, 5.233], [3.096, 10.031, 5.659], [7.828, 8.123, 3.822]], "Si": [[2.251, 5.674, 1.376], [5.192, 5.25, 1.38], [0.419, 9.543, 4.131], [9.036, 2.54, 7.944], [3.314, 3.064, 0.149], [9.01, 4.286, 5.478], [6.263, 8.819, 6.049], [0.39, 4.279, 9.89], [7.396, 7.09, 0.618], [6.614, 9.786, 1.055], [0.144, 7.084, 9.994], [5.55, 0.239, 3.574], [9.438, 0.325, 1.653], [6.533, 3.554, 6.973], [2.197, 8.343, 8.371], [2.957, 4.819, 4.37]], "Sr": [[4.827, 6.876, 8.96], [8.068, 6.199, 7.839], [1.276, 0.81, 8.838], [8.093, 1.66, 4.447], [5.012, 0.526, 8.591], [1.333, 6.876, 5.809], [7.344, 3.159, 0.671], [2.736, 9.146, 1.713]]}}, "structure_relaxed_by_dft": {"cubic_cell_side_angstrom": 10.284, "positions_angstrom": {"N": [[6.615, 9.775, 4.711], [1.937, 4.189, 0.388], [7.644, 3.392, 8.257], [2.02, 5.102, 2.98], [8.777, 7.357, 9.895], [6.369, 5.809, 0.22], [1.237, 6.963, 0.91], [4.606, 3.693, 1.098], [6.655, 8.641, 10.26], [7.339, 3.992, 5.5]], "O": [[4.754, 9.133, 6.616], [0.128, 0.635, 4.895], [9.372, 1.858, 2.132], [3.793, 6.275, 1.105], [9.783, 3.688, 4.158], [1.921, 8.944, 4.346], [7.999, 9.929, 2.139], [5.387, 4.748, 7.091], [5.452, 9.578, 2.199], [9.658, 2.973, 6.466], [2.634, 1.6, 6.367], [5.52, 2.221, 6.826], [3.453, 2.776, 8.825], [9.624, 8.406, 4.506], [1.88, 9.345, 7.101], [1.923, 2.366, 3.402], [0.582, 8.269, 8.892], [9.04, 0.894, 7.985], [9.692, 0.052, 0.113], [7.758, 7.197, 2.163], [6.577, 0.953, 0.231], [2.098, 4.251, 5.676], [4.2, 3.709, 4.415], [0.363, 9.824, 2.488], [3.713, 6.161, 4.9], [9.488, 5.677, 6.004], [5.984, 1.693, 3.126], [5.72, 5.425, 2.866], [0.19, 5.607, 9.007], [7.229, 8.77, 7.395], [2.667, 6.925, 7.895], [3.114, 9.148, 9.417], [0.042, 2.963, 8.957], [6.557, 7.269, 5.381], [3.973, 0.407, 3.929], [3.025, 1.624, 0.862], [9.641, 4.252, 0.872]], "Sc": [[3.946, 2.376, 2.814], [8.43, 9.329, 9.043], [3.734, 3.274, 6.818], [0.533, 3.499, 2.435], [5.645, 5.426, 4.808], [1.13, 2.388, 5.213], [3.107, 10.01, 5.675], [7.803, 8.148, 3.788]], "Si": [[2.224, 5.701, 1.393], [5.171, 5.308, 1.349], [0.426, 9.537, 4.124], [9.035, 2.498, 7.957], [3.314, 3.089, 0.159], [9.022, 4.25, 5.495], [6.262, 8.778, 6.069], [0.382, 4.266, 9.913], [7.386, 7.149, 0.586], [6.641, 9.882, 1.088], [0.144, 7.034, 9.945], [5.549, 0.202, 3.603], [9.463, 0.327, 1.66], [6.529, 3.517, 6.962], [2.151, 8.352, 8.353], [2.959, 4.827, 4.351]], "Sr": [[4.797, 7.028, 8.879], [8.034, 6.058, 7.846], [1.301, 0.842, 8.888], [8.101, 1.626, 4.42], [5.051, 0.589, 8.672], [1.308, 6.843, 5.769], [7.349, 3.226, 0.691], [2.751, 9.017, 1.732]]}}, "run_times": ["a learned potential's quench at 7 K/ps in LAMMPS, 4 melts to a run, 4 runs (398 to 402 atoms): 4,528 to 4,970 s each on 4 vCPUs (AMD EPYC).", "a learned potential's quench of 6 small cells in LAMMPS (79 atoms): 316 s on 4 vCPUs (AMD EPYC).", "r²SCAN relaxation, 6 runs (78 to 81 atoms): 37 to 78 s each on 16 vCPUs (AMD EPYC).", "r²SCAN single point, 6 runs (78 to 81 atoms): 6 to 10 s each on 16 vCPUs (AMD EPYC).", "HSE06 single point, 6 runs (78 to 81 atoms): 13 to 22 s each on 16 vCPUs (AMD EPYC)."]}